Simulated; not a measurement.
{"film": "amorphous In–Ga–Zn oxide (In:Ga:Zn = 1:1:2)", "defect": "an oxygen vacancy", "series": "Oxygen vacancies in amorphous In–Ga–Zn oxide (In:Ga:Zn = 1:1:2), from site to site", "method": "Plane-wave PAW DFT in our DFT code, at the one k-point (¼, ¼, ¼) and at the film's own fixed lattice. r²SCAN found the structures, with the middle of a smooth cutoff at 330 eV in the searches and then at 540 eV. HSE06, DD-PBE0 and HISS are single points at those structures, at 510 eV. DD-PBE0 has 1/ε∞ = 0.28 of exact exchange, by the film's calculated ε∞, and HISS is a double range-separated hybrid. An even number of electrons was relaxed without spin, and then tested for a lower magnetic state in r²SCAN, but in the hybrids only at saddles with a narrow gap. \"HSE06, relaxed\" is no single point, but has each structure converged again in HSE06. At each charge DFT relaxed starting structures about the site, and for a full shell that stayed there a learned potential proposed more. The lowest form at the site was taken, which needn't be the lowest in the cell. Where hops were searched, it then settled, step by step, into any lower minimum that it reaches with its electrons kept, either over less than 0.2 eV or, if that minimum is no hop away, by a way no higher than its lowest hop. Values are for the settled form unless they say otherwise. A vacancy lies at that O site of the perfect film which is left over when all O are matched to those by the least movement, so it can move while trapped electrons stay on some of the same metals. An ionised one often settles at another site, and its main level then includes that move. Annealing, which wasn't done, would let an ionised one find lower sites and the glass close up further about it, and so raise its levels. A hop moves an O or H by over 1.5 Å to another site, or changes what an H is bonded to. It keeps any trapped electrons at every minimum and saddle on its way, and in r²SCAN has a barrier back of at least 0.15 eV. Its barrier is r²SCAN's highest saddle over the start, with no zero-point energy or correction for images. Where it has several, those within 0.1 eV of that one were tested too, and some lower ones, as where its prefactor is large. Its rate adds the waiting time over any of them that lengthens the wait by a quarter or more in some method. An untested one may still be the slowest. A rate is along that one way, and counts no time in any minimum but the start. A hop's end may fall further. A single hop may be undone, so these aren't the activation energies of diffusion. Climbing-image nudged elastic bands (NEBs) ran towards the likeliest neighbouring minima. A saddle was sought at each hump, and any that converged was relaxed down both sides, until saddles, or NEBs with no hump, joined the two ends, or a few rounds had run. The lowest hops found are given, with each sort of end in turn. Rates are from harmonic transition-state theory with quantum modes and no thermal expansion, times Skodje and Truhlar's tunnelling factor for a parabolic barrier. A prefactor is one saddle's rate divided by exp(−barrier/kT), so it includes the zero-point energy, which the barrier leaves out. Every method's rate has r²SCAN's prefactor, in which any other mode within 15 cm⁻¹ of zero counts as 15. The modes are the whole cell's, at the lower cutoff. Structures and charges are r²SCAN's. In, Ga and Zn count as bonded to O within 2.65, 2.35 and 2.5 Å, and to H within 2.45, 2.2 and 2.25. A bond to O is broken or made if it passes that by 0.15 Å on both sides. Coordinates are in Å from the O, the vacant site, the H or the middle of two H.", "film's_making": "The film is modelled by 8 cubic, periodic and stoichiometric cells of 162 atoms, with no surface and no hydrogen of their own. A learned potential cooled each from a melt, at 30 K/ps from 1,900 to 700 K, at no pressure. Most compositions were cooled more slowly, but those like this one then tend to crystallise. r²SCAN relaxed the cells to zero pressure, though a cube keeps a shear stress of about 1 GPa, and aged them: it put a vacancy (neutral, and +2) or a proton at each O, or a hydride beside each metal atom, relaxed, undid that and relaxed again, and kept any form that was over 0.04 eV lower with no O–O or metal–metal bond. A wider search can still find lower ones. A sputtered or ALD film isn't made so, and its structure may differ.", "known_errors": "At 34 sites r²SCAN's search was repeated with twice the effort and another seed. Of their 50 lowest barriers, 37 stayed within 0.05 eV. The rest moved by a median of 24%, and three several-fold, mostly as the defect began in another form. At the full cutoff and with opposite finite differences, 12 hops' r²SCAN prefactors moved by 0.08 of a decade (root mean square; 20%), but the harmonic approximation itself wasn't tested. Converged again in cells eight times as large, in r²SCAN at the lower cutoff, 61 barriers moved by 0.10 eV (root mean square; 12% of their mean), and most where the defect rearranges the film widely. Nine more had saddles whose filled level lay over r²SCAN's conduction edge or within 0.3 eV of it, and at least four of those ionised. Even with their electrons kept at the defect, the nine fell by 25% on average (17% in HSE06 at those structures), and two by over 75%. At the same structures, 31 r²SCAN barriers differed in VASP by 0.05 eV (root mean square; 6%). Against the RPA at the same structures, 36 barriers of defects with H were on average 12% lower in r²SCAN, and 7 to 8% in HSE06 and DD-PBE0, while HISS's scattered by 12%. For 24 of bare vacancies, the root mean square difference was 5% in HSE06 and DD-PBE0, 10% in r²SCAN and 14% in HISS. ", "lab_check": "We found no measured barrier or rate that is known to be this defect's, so these values are unchecked. Models of films' anneals and transistors' drift that were built on like calculations have missed their tests against measurements.", "cell": {"atoms": "In18 Ga18 Zn36 O90", "side_Å": 12.83, "film's_density_g/cm³": 5.67}, "site": "cell 5, site 159 (Ga2Zn), an O that was chosen at random, apart from its cell's others", "charges": [{"charge": "+2", "start": {"vacant_O_site_in_the_perfect_film,_which_isn't_the_chosen_one": {"its_metals_(and_how_many_O_each_has)": "Zn at 1.93 Å (3 O), Zn at 1.95 Å (4 O), Zn at 2.05 Å (5 O), Zn at 2.08 Å (4 O)", "Bader_charge_e": -1.29, "electron's_potential_energy_over_the_mean_at_O_eV": 0.06}}, "search": "20 relaxations at neighbouring places, 69 NEBs and 67 saddles, after pooling with another search in this cell", "hops": [{"hop": "the vacancy moves", "saddles_on_the_way": 1, "film's_change": {"furthest_move": "O by 1.85 Å", "move_over_0.5_Å": "2 O and 6 Zn", "bonds_broken": "4 Zn–O", "bonds_made": "6 Zn–O"}, "saddle": {"its_unstable_mode_moves_most": "O", "moving_O's_metals": "Zn at 1.88 Å (4 O), Zn at 1.89 Å (4 O), Zn at 2.03 Å (4 O)", "atoms_within_3.5_Å_of_the_moving_O_xyz": "O 0.00 0.00 0.00; Zn -1.24 -0.30 1.38; Zn 1.19 -1.23 -0.80; Zn 0.64 1.90 -0.33; O -0.93 2.72 0.46; O 1.87 -0.10 -2.32; Zn -2.75 -0.85 -0.88; O -0.82 -1.69 2.72; O -0.35 2.53 -2.18; O -1.85 0.99 2.71; In -2.20 2.36 -1.19", "imaginary_wavenumber_cm⁻¹": 49}, "end": {"metals_about_the_emptied_site": "InZn3"}, "end_over_the_start_eV": {"r²SCAN": 0.13, "HSE06": 0.15, "DD-PBE0": 0.19, "HISS": 0.34, "HSE06, relaxed": 0.16}, "barrier_eV": {"r²SCAN": 0.57, "HSE06": 0.59, "DD-PBE0": 0.62, "HISS": 0.7, "HSE06, relaxed": 0.59}, "barrier's_range_across_methods": {"eV": 0.13, "percent_of_their_mean": 21}, "zero-point_change_eV": -0.03, "rates": {"100 °C": {"prefactor_THz": 7.0, "log10_of_the_rate_per_second": {"r²SCAN": 5.1, "HSE06": 4.9, "DD-PBE0": 4.5, "HISS": 3.4, "HSE06, relaxed": 4.9}, "range_in_decades": 1.7}, "250 °C": {"prefactor_THz": 6.2, "log10_of_the_rate_per_second": {"r²SCAN": 7.3, "HSE06": 7.1, "DD-PBE0": 6.8, "HISS": 6.0, "HSE06, relaxed": 7.1}, "range_in_decades": 1.2}, "400 °C": {"prefactor_THz": 5.9, "log10_of_the_rate_per_second": {"r²SCAN": 8.5, "HSE06": 8.4, "DD-PBE0": 8.1, "HISS": 7.5, "HSE06, relaxed": 8.3}, "range_in_decades": 1.0}}}, {"hop": "the vacancy moves", "saddles_on_the_way": 7, "at_the_highest": "a rearrangement on the way", "film's_change": {"furthest_move": "O by 1.84 Å", "move_over_0.5_Å": "7 O, 7 Zn and 3 Ga", "bonds_broken": "2 Ga–O and 10 Zn–O", "bonds_made": "1 Ga–O and 7 Zn–O"}, "saddle": {"its_unstable_mode_moves_most": "O", "moving_O's_metals": "Ga at 1.86 Å (4 O), Zn at 1.89 Å (4 O), Zn at 2.00 Å (4 O), Ga at 2.28 Å (5 O)", "atoms_within_3.5_Å_of_the_moving_O_xyz": "O 0.00 0.00 0.00; Ga -1.38 0.51 1.13; Zn 0.75 -1.70 -0.34; Zn 0.63 1.31 -1.37; Ga 1.24 0.18 1.90; O -0.24 1.27 2.34; O 1.94 -1.48 1.33; O 0.46 2.80 -0.22; O -1.93 -1.01 1.95; O 2.55 0.74 -1.38; O -2.44 1.80 0.41; O 1.57 -1.83 -2.06; O -0.30 1.00 -3.11; O 0.13 -3.38 0.48; O 2.83 1.17 1.69", "imaginary_wavenumber_cm⁻¹": 58}, "end": {"metals_about_the_emptied_site": "Ga2Zn"}, "end_over_the_start_eV": {"r²SCAN": 0.49, "HSE06": 0.41, "DD-PBE0": 0.4, "HISS": 0.3, "HSE06, relaxed": 0.4}, "barrier_eV": {"r²SCAN": 0.92, "HSE06": 0.93, "DD-PBE0": 0.92, "HISS": 0.9, "HSE06, relaxed": 0.93}, "barrier's_range_across_methods": {"eV": 0.03, "percent_of_their_mean": 4}, "zero-point_change_eV": 0.03, "rates": {"100 °C": {"prefactor_THz": 0.49, "log10_of_the_rate_per_second": {"r²SCAN": -0.7, "HSE06": -0.8, "DD-PBE0": -0.7, "HISS": -0.4, "HSE06, relaxed": -0.9}, "range_in_decades": 0.4}, "250 °C": {"prefactor_THz": 0.56, "log10_of_the_rate_per_second": {"r²SCAN": 2.9, "HSE06": 2.8, "DD-PBE0": 2.9, "HISS": 3.1, "HSE06, relaxed": 2.8}, "range_in_decades": 0.3}, "400 °C": {"prefactor_THz": 0.59, "log10_of_the_rate_per_second": {"r²SCAN": 4.9, "HSE06": 4.8, "DD-PBE0": 4.9, "HISS": 5.1, "HSE06, relaxed": 4.8}, "range_in_decades": 0.2}}}, {"hop": "the vacancy moves", "saddles_on_the_way": 2, "at_the_highest": "a rearrangement on the way", "film's_change": {"furthest_move": "O by 1.92 Å", "move_over_0.5_Å": "2 O, 1 Ga and 1 Zn", "bonds_broken": "1 In–O and 1 Ga–O", "bonds_made": "1 Ga–O and 1 Zn–O"}, "saddle": {"its_unstable_mode_moves_most": "Ga", "moving_O's_metals": "Ga at 1.87 Å (4 O), Zn at 1.93 Å (4 O), In at 2.32 Å (6 O)", "atoms_within_3.5_Å_of_the_moving_O_xyz": "O 0.00 0.00 0.00; Ga -0.39 1.12 1.44; Zn -0.46 -1.88 0.10; In 2.26 0.25 -0.45; Ga -2.06 -0.28 -1.62; O -0.04 2.81 0.82; O -1.34 -1.87 -1.83; O 1.82 1.14 -2.19; O 0.77 0.76 2.88; O -1.49 -2.05 1.75; O -2.19 1.13 2.06; Zn 0.23 0.87 -3.20; O -1.71 1.15 -2.67; O 3.11 -0.96 1.11", "imaginary_wavenumber_cm⁻¹": 90}, "end": {"metals_about_the_emptied_site": "Ga2Zn"}, "end_over_the_start_eV": {"r²SCAN": 0.72, "HSE06": 0.76, "DD-PBE0": 0.76, "HISS": 0.76, "HSE06, relaxed": 0.74}, "barrier_eV": {"r²SCAN": 0.99, "HSE06": 1.0, "DD-PBE0": 1.02, "HISS": 1.02, "HSE06, relaxed": 1.01}, "barrier's_range_across_methods": {"eV": 0.03, "percent_of_their_mean": 3}, "zero-point_change_eV": 0.0, "other_saddles_that_slow_it": [{"over_r²SCAN's_highest_eV": {"r²SCAN": -0.08, "HSE06": -0.12, "DD-PBE0": -0.14, "HISS": -0.21}, "imaginary_wavenumber_cm⁻¹": 75, "zero-point_change_eV": 0.03, "prefactor_THz": {"100 °C": 19.0, "250 °C": 25.0, "400 °C": 28.0}}], "rates": {"100 °C": {"prefactor_THz": 30.0, "log10_of_the_rate_per_second": {"r²SCAN": 0.0, "HSE06": -0.1, "DD-PBE0": -0.3, "HISS": -0.3, "HSE06, relaxed": -0.2}, "range_in_decades": 0.3}, "250 °C": {"prefactor_THz": 34.0, "log10_of_the_rate_per_second": {"r²SCAN": 3.9, "HSE06": 3.8, "DD-PBE0": 3.7, "HISS": 3.7, "HSE06, relaxed": 3.8}, "range_in_decades": 0.2}, "400 °C": {"prefactor_THz": 36.0, "log10_of_the_rate_per_second": {"r²SCAN": 6.0, "HSE06": 6.0, "DD-PBE0": 5.9, "HISS": 5.9, "HSE06, relaxed": 5.9}, "range_in_decades": 0.1}}, "notes": ["Its rates count the other saddle given too, while the barrier and the prefactor beside them are those of r²SCAN's highest alone. A height over it is from single points at both saddles, as the search left them, with spin tested only at a narrow gap. Relaxed HSE06 takes HSE06's."]}, {"hop": "the vacancy moves", "saddles_on_the_way": 7, "film's_change": {"furthest_move": "O by 3.48 Å", "move_over_0.5_Å": "4 O, 6 Zn and 1 Ga", "bonds_broken": "1 In–O, 2 Ga–O and 9 Zn–O", "bonds_made": "1 In–O, 1 Ga–O and 8 Zn–O"}, "saddle": {"its_unstable_mode_moves_most": "O", "moving_O's_metals": "Ga at 1.78 Å (4 O), Ga at 1.82 Å (4 O), Zn at 2.28 Å (5 O)", "atoms_within_3.5_Å_of_the_moving_O_xyz": "O 0.00 0.00 0.00; Ga 1.23 -0.97 0.84; Ga -1.70 -0.60 -0.19; Zn 0.19 0.41 -2.24; O -1.31 -1.38 -1.87; O -0.08 2.17 -1.64; O 2.81 0.01 0.74; O 0.97 -0.78 2.68; O -2.79 0.85 -0.52; Zn 0.13 -2.60 -1.58; O -2.21 -1.87 0.97; O 2.10 -0.18 -2.29; O 1.78 -2.59 0.07; Zn -1.85 2.55 -0.99; Zn -0.79 2.65 1.96", "imaginary_wavenumber_cm⁻¹": 76}, "end": {"metals_about_the_emptied_site": "GaZn3"}, "end_over_the_start_eV": {"r²SCAN": 0.38, "HSE06": 0.4, "DD-PBE0": 0.38, "HISS": 0.26, "HSE06, relaxed": 0.4}, "barrier_eV": {"r²SCAN": 1.14, "HSE06": 1.15, "DD-PBE0": 1.14, "HISS": 1.07, "HSE06, relaxed": 1.15}, "barrier's_range_across_methods": {"eV": 0.08, "percent_of_their_mean": 7}, "zero-point_change_eV": 0.03, "other_saddles_that_slow_it": [{"over_r²SCAN's_highest_eV": {"r²SCAN": -0.22, "HSE06": -0.22, "DD-PBE0": -0.22, "HISS": -0.17}, "imaginary_wavenumber_cm⁻¹": 58, "zero-point_change_eV": 0.03, "prefactor_THz": {"100 °C": 0.49, "250 °C": 0.56, "400 °C": 0.59}}], "rates": {"100 °C": {"prefactor_THz": 35.0, "log10_of_the_rate_per_second": {"r²SCAN": -1.8, "HSE06": -2.0, "DD-PBE0": -1.9, "HISS": -1.0, "HSE06, relaxed": -2.0}, "range_in_decades": 0.9}, "250 °C": {"prefactor_THz": 47.0, "log10_of_the_rate_per_second": {"r²SCAN": 2.5, "HSE06": 2.4, "DD-PBE0": 2.5, "HISS": 2.9, "HSE06, relaxed": 2.4}, "range_in_decades": 0.5}, "400 °C": {"prefactor_THz": 54.0, "log10_of_the_rate_per_second": {"r²SCAN": 4.7, "HSE06": 4.7, "DD-PBE0": 4.7, "HISS": 4.9, "HSE06, relaxed": 4.7}, "range_in_decades": 0.3}}, "notes": ["Its rates count the other saddle given too, while the barrier and the prefactor beside them are those of r²SCAN's highest alone. A height over it is from single points at both saddles, as the search left them, with spin tested only at a narrow gap. Relaxed HSE06 takes HSE06's."]}]}, {"charge": "0", "start": {"vacant_O_site_in_the_perfect_film": {"its_metals_(and_how_many_O_each_has)": "Ga at 1.80 Å (4 O), Ga at 1.88 Å (4 O), Zn at 1.96 Å (4 O)", "Bader_charge_e": -1.29, "electron's_potential_energy_over_the_mean_at_O_eV": -0.2}, "trapped_electrons": {"of_the_highest_filled_level": "Ga with 3 O has 17% (and gains 0.76 e), Ga with 3 O has 9% (and gains 0.40 e)", "closest_of_those_metals": "Ga–Ga at 2.54 Å, against 3.05 in the perfect film"}}, "search": "13 relaxations at neighbouring places, 15 NEBs and 20 saddles", "ionising": "It can give electrons to the conduction band. In r²SCAN the lowest such way found has its top 1.33 eV over the start. That is only an upper bound, and has no rate, since the band lies well over its true edge at this k-point. That way is lower than any hop that was found at this charge, so in r²SCAN it would probably ionise first.", "hops": [{"hop": "the vacancy moves", "saddles_on_the_way": 1, "film's_change": {"furthest_move": "O by 2.79 Å", "move_over_0.5_Å": "1 O", "bonds_broken": "1 In–O and 2 Zn–O", "bonds_made": "2 Ga–O and 1 Zn–O"}, "saddle": {"its_unstable_mode_moves_most": "O", "moving_O's_metals": "Ga at 1.99 Å (4 O), Zn at 2.12 Å (4 O), Ga at 2.15 Å (4 O)", "atoms_within_3.5_Å_of_the_moving_O_xyz": "O 0.00 0.00 0.00; Ga -1.56 -0.65 1.05; Zn 0.49 0.31 -2.04; Ga 1.05 -1.65 0.91; In 1.13 2.44 -0.11; O -2.83 0.21 -0.02; O 2.58 -0.55 1.06; O 2.15 -0.75 -1.94; Zn -2.25 2.01 -0.22; O -1.53 0.22 2.73; O 0.79 -1.51 2.82; Zn -0.30 -3.16 -1.08; O 0.74 2.64 1.98; O 1.31 2.22 -2.28; Ga 3.38 -0.41 -0.58", "imaginary_wavenumber_cm⁻¹": 264}, "end": {"trapped_electrons": {"of_the_highest_filled_level": "In with 4 O has 21% (and gains 0.74 e), Zn with 3 O has 10% (and gains 0.20 e), Zn with 3 O has 9% (and gains 0.19 e)", "closest_of_those_metals": "In–Zn at 2.73 Å, against 2.98 in the perfect film"}, "metals_about_the_emptied_site": "InZn2"}, "end_over_the_start_eV": {"r²SCAN": -0.8, "HSE06": -0.9, "DD-PBE0": -0.91, "HISS": -0.96, "HSE06, relaxed": -0.89}, "barrier_eV": {"r²SCAN": 1.54, "HSE06": 1.79, "DD-PBE0": 1.93, "HISS": 2.32, "HSE06, relaxed": 1.79}, "barrier's_range_across_methods": {"eV": 0.79, "percent_of_their_mean": 42}, "zero-point_change_eV": -0.11, "rates": {"100 °C": {"prefactor_THz": 2200.0, "log10_of_the_rate_per_second": {"HSE06": -8.9, "DD-PBE0": -10.8, "HISS": -16.1, "HSE06, relaxed": -8.9}, "range_in_decades": 7.2}, "250 °C": {"prefactor_THz": 1500.0, "log10_of_the_rate_per_second": {"HSE06": -2.1, "DD-PBE0": -3.5, "HISS": -7.2, "HSE06, relaxed": -2.1}, "range_in_decades": 5.1}, "400 °C": {"prefactor_THz": 1300.0, "log10_of_the_rate_per_second": {"HSE06": 1.7, "DD-PBE0": 0.6, "HISS": -2.3, "HSE06, relaxed": 1.7}, "range_in_decades": 4.0}}, "notes": ["At the saddle, in r²SCAN, the highest filled level lies over the conduction edge or within 0.3 eV of it, so in a larger cell the band may take its electrons.", "Its prefactor is unusually large, as the modes are much softer at the saddle. The harmonic rate may be too high."]}]}], "note_on_the_runs": "A run of rough relaxations has up to four, with the time of all and the steps of the longest.", "run_times": ["rough r²SCAN relaxations of a search, in our DFT code, 10 runs (161 atoms): 64 to 613 s each on 8 vCPUs (AMD EPYC, Intel Xeon).", "rough r²SCAN bands, with their saddles and descents, in our DFT code, 84 runs (161 atoms): 104 to 1,879 s each on 8 vCPUs (AMD EPYC, Intel Xeon).", "a rough r²SCAN saddle and its descents, in our DFT code (161 atoms): 537 s on 4 vCPUs (AMD EPYC 9755).", "r²SCAN saddle search and single point, in our DFT code, 6 runs (161 atoms): 175 to 529 s each on 8 vCPUs (AMD EPYC, Intel Xeon).", "single points in HSE06, DD-PBE0, HISS, with the search for lower states, in our DFT code, 2 runs (161 atoms): 37 to 38 s each on one H100.", "HSE06 saddle search and single point, in our DFT code (161 atoms): 26 s on one H100.", "r²SCAN relaxation and single point, in our DFT code, 5 runs (161 atoms): 215 to 274 s each on 8 vCPUs (AMD EPYC, Intel Xeon).", "HSE06 relaxation and single point, in our DFT code (161 atoms): 20 s on one H100.", "the whole cell's rough r²SCAN force constants, by finite differences, in our DFT code, 6 runs (161 atoms): 150 to 190 s each on one H200.", "the whole cell's rough r²SCAN force constants, by finite differences, in our DFT code, 3 runs (161 atoms): 158 to 220 s each on one H100.", "single points in HSE06, DD-PBE0, HISS, with the search for lower states, in our DFT code, 8 runs (161 atoms): 49 to 117 s each on one H200.", "HSE06 saddle search and single point, in our DFT code, 4 runs (161 atoms): 28 to 35 s each on one H200.", "HSE06 relaxation and single point, in our DFT code, 4 runs (161 atoms): 23 to 28 s each on one H200.", "single points in r²SCAN, HSE06, DD-PBE0, HISS, with the search for lower states, in our DFT code, 5 runs (161 atoms): 43 to 61 s each on one H100."]}